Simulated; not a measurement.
{"material": "amorphous Si₉₂La₈ oxide", "family": "silicate, aluminate and oxynitride glasses", "design": {"Al": 0, "Mg": 0, "Sr": 0, "La": 8, "Y": 0, "Sc": 0, "Ta": 0, "Ti": 0, "nitrogen": 0}, "nominal_atomic_percent": {"Si": 31.08, "La": 2.7, "O": 66.22}, "method": "One small cell of this glass, which a learned potential quenched from the melt. r²SCAN in the DFT code relaxed the atoms without spin, in a cell whose volume the potential had set, and HSE06 was run on the result. A gap lies between a cell's highest filled and lowest empty levels at Γ, so tail and defect states count. The formation energy is from the elements' crystals and O₂ and N₂ molecules, with no correction. The quench is many orders of magnitude faster than any real melt's, and the glass has no hydrogen or pores, so a deposited film may be denser or lighter. This composition may crystallise or unmix when it is really melted.", "check_against_measurements": "None of these values has been checked against measurements.", "atoms_in_the_cell": {"La": 2, "O": 53, "Si": 25}, "shows_crystalline_order": false, "formation_energy_ev_per_atom": -2.971, "r2scan_gap_ev": 4.373, "hse06_gap_ev": 6.247, "relaxation": {"converged": true, "steps": 7, "energy_change_ev": -0.099, "largest_force_left_ev_per_angstrom": 0.04}, "structure_from_the_learned_potential": {"cubic_cell_side_angstrom": 10.706, "positions_angstrom": {"La": [[9.109, 10.364, 0.591], [6.779, 0.343, 7.602]], "O": [[2.449, 3.456, 6.148], [1.554, 0.116, 4.647], [10.561, 3.833, 2.648], [6.228, 2.441, 7.072], [1.38, 7.407, 5.887], [0.028, 5.592, 10.488], [1.863, 2.066, 2.336], [9.747, 8.861, 9.34], [9.344, 10.179, 7.115], [3.761, 3.196, 1.063], [0.742, 7.332, 3.238], [0.596, 7.049, 8.513], [1.435, 2.578, 8.596], [3.064, 7.782, 7.934], [4.1, 0.707, 1.956], [0.076, 2.196, 0.433], [0.1, 0.442, 9.295], [3.956, 3.074, 8.262], [3.492, 9.406, 5.974], [6.951, 5.884, 5.529], [7.363, 10.211, 5.597], [6.15, 1.71, 3.303], [4.072, 0.835, 4.614], [1.058, 9.4, 7.547], [8.738, 7.882, 5.682], [5.283, 7.462, 6.674], [3.742, 5.679, 1.919], [5.179, 7.831, 1.915], [9.822, 9.914, 4.486], [0.024, 8.02, 0.615], [4.326, 5.261, 5.615], [8.654, 5.201, 1.485], [9.099, 5.796, 4.028], [3.724, 3.662, 3.683], [7.217, 7.644, 3.554], [8.116, 3.449, 3.39], [2.717, 1.031, 6.893], [1.899, 5.309, 4.494], [5.882, 4.126, 2.228], [5.752, 5.006, 7.751], [10.273, 1.186, 2.888], [5.084, 9.659, 8.091], [0.656, 9.751, 2.315], [6.178, 3.094, 9.607], [2.401, 1.175, 10.624], [7.497, 2.281, 1.123], [7.447, 9.315, 1.506], [8.043, 1.14, 9.63], [8.719, 6.615, 9.878], [3.259, 7.451, 3.844], [2.557, 8.007, 1.419], [5.656, 9.834, 3.389], [8.665, 3.803, 9.963]], "Si": [[6.891, 2.891, 2.527], [1.811, 6.904, 4.411], [5.544, 3.429, 8.125], [9.141, 4.621, 2.917], [0.325, 2.406, 2.072], [7.994, 6.806, 4.692], [10.318, 7.188, 9.859], [2.652, 2.543, 7.478], [1.527, 7.832, 7.454], [8.788, 9.519, 5.662], [1.036, 1.665, 9.872], [6.422, 8.664, 2.573], [4.264, 4.2, 2.238], [4.268, 8.621, 7.197], [9.154, 5.208, 10.638], [10.438, 9.89, 8.292], [3.735, 7.257, 2.277], [3.119, 4.387, 5.005], [1.015, 8.197, 1.882], [7.598, 2.596, 10.216], [5.586, 5.906, 6.4], [2.939, 0.155, 5.542], [3.074, 1.753, 1.291], [0.292, 10.618, 3.671], [5.002, 0.579, 3.326]]}}, "structure_relaxed_by_dft": {"cubic_cell_side_angstrom": 10.706, "positions_angstrom": {"La": [[9.073, 10.318, 0.571], [6.779, 0.393, 7.543]], "O": [[2.449, 3.442, 6.14], [1.578, 0.121, 4.625], [10.527, 3.838, 2.607], [6.174, 2.474, 7.01], [1.385, 7.403, 5.917], [0.032, 5.574, 10.521], [1.861, 2.099, 2.318], [9.758, 8.858, 9.352], [9.353, 10.164, 7.125], [3.804, 3.18, 1.064], [0.753, 7.353, 3.268], [0.628, 7.04, 8.553], [1.427, 2.576, 8.58], [3.099, 7.774, 7.931], [4.064, 0.69, 1.973], [0.073, 2.169, 0.426], [0.13, 0.428, 9.281], [3.947, 3.087, 8.267], [3.474, 9.395, 5.951], [6.961, 5.867, 5.529], [7.387, 10.172, 5.573], [6.134, 1.712, 3.279], [4.085, 0.85, 4.633], [1.069, 9.378, 7.569], [8.782, 7.863, 5.688], [5.289, 7.475, 6.621], [3.694, 5.676, 1.926], [5.191, 7.794, 1.948], [9.845, 9.91, 4.491], [0.03, 7.985, 0.641], [4.337, 5.25, 5.601], [8.625, 5.205, 1.47], [9.095, 5.802, 4.006], [3.695, 3.659, 3.675], [7.223, 7.668, 3.594], [8.095, 3.461, 3.398], [2.737, 1.029, 6.897], [1.887, 5.308, 4.51], [5.864, 4.169, 2.272], [5.744, 5.028, 7.756], [10.281, 1.202, 2.903], [5.086, 9.697, 8.027], [0.65, 9.753, 2.306], [6.188, 3.081, 9.564], [2.413, 1.203, 10.613], [7.454, 2.333, 1.115], [7.433, 9.295, 1.529], [8.044, 1.138, 9.665], [8.745, 6.612, 9.871], [3.262, 7.438, 3.864], [2.562, 8.017, 1.445], [5.634, 9.832, 3.394], [8.662, 3.813, 9.96]], "Si": [[6.862, 2.919, 2.521], [1.813, 6.91, 4.44], [5.538, 3.445, 8.098], [9.109, 4.626, 2.898], [0.313, 2.41, 2.06], [8.003, 6.802, 4.713], [10.34, 7.161, 9.881], [2.66, 2.547, 7.476], [1.555, 7.82, 7.486], [8.807, 9.499, 5.668], [1.04, 1.66, 9.858], [6.412, 8.655, 2.602], [4.249, 4.208, 2.244], [4.285, 8.627, 7.176], [9.16, 5.208, 10.632], [10.446, 9.875, 8.294], [3.729, 7.251, 2.299], [3.117, 4.384, 5.009], [1.019, 8.194, 1.897], [7.595, 2.606, 10.208], [5.588, 5.909, 6.397], [2.947, 0.153, 5.544], [3.076, 1.759, 1.29], [0.302, 10.62, 3.664], [4.989, 0.581, 3.326]]}}, "run_times": ["a learned potential's quench at 7 K/ps in LAMMPS, 4 melts to a run, 4 runs (400 to 402 atoms): 4,200 to 4,970 s each on 4 vCPUs (AMD EPYC, Intel Xeon).", "a learned potential's quench of 6 small cells in LAMMPS (80 atoms): 212 s on 4 vCPUs (AMD EPYC).", "r²SCAN relaxation, 6 runs (80 atoms): 31 to 112 s each on 16 vCPUs (AMD EPYC, Intel Xeon).", "r²SCAN single point, 6 runs (80 atoms): 5 to 7 s each on 16 vCPUs (AMD EPYC).", "HSE06 single point, 6 runs (80 atoms): 11 to 45 s each on 16 vCPUs (AMD EPYC, Intel Xeon)."]}